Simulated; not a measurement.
{"material": "Pnma Sb₂S₃(100) on Pnma Bi₂S₃(100)", "family": "junctions of semiconductors and insulators", "design": {"substrate": "Bi2S3", "film": "Sb2S3", "fit": 1}, "method": "One abrupt interface between two stoichiometric slabs in vacuum, at 0 K, with the film strained to the substrate. Indices are on the axes of each space group's standard setting. Each crystal was relaxed beforehand in r²SCAN+rVV10 in VASP. The learned potential PET-MAD ranked its faces and endings, and with D3 chose the arrangement, and but for magnetic metals and some other magnets set the film's thinning and inner displacements and each slab's far face, which DFT holds as they are. r²SCAN+rVV10 in our DFT code (PAW, 480 eV, dipole correction) relaxed up to 6 Å on each side of the interface, and the same atoms of each slab alone, for up to three pairs of endings. The values are those of the pair with the highest work of separation less the cost of its two cuts, which is the potential's less what the bare slabs gain in DFT. Band edges are those of the unstrained bulk crystals in HSE06, plus any spin–orbit shift, lined up by the atoms' potentials in each slab's middle, and followed to the interface along any field there. The spin–orbit shifts of Bi₂S₃ are HSE06's own, on that build. They're how far the whole zone's edges move, against the mean potential, when the coupling is turned on. The spin–orbit shifts of Sb₂S₃ are from r²SCAN in VASP.", "check_against_measurements": {"summary": "The valence offsets were compared with published measurements on 103 pairs, whatever face was measured, and the conduction offsets on 40, many of them derived from measured gaps. They were 0.91 and 0.93 eV off (root mean square). Half of the valence offsets were within 0.38 eV, but 19 missed by over 1 eV, and the worst by 3.9 eV. Sorted afterwards, those with a face that is said to be made neutral by a partly filled plane, or with a warning of a field, did no better than predicting no change, and those with a gap of over 6 eV were about 1.2 eV off. The work and the dipole are unchecked. About a fifth of the library was added after this comparison: most of its magnets, ordered alloys and semimetals, every crystal of over 24 atoms, and those with Pr, Nd or a noble gas.", "properties": {"valence offset": {"bar": "missed, with a mean error in a change of 0.92 eV, against a bar of 0.35 and 1.76 for predicting no change", "least_change_taken_as_resolved": "0.95 eV"}, "conduction offset": {"bar": "missed, with a mean error in a change of 0.70 eV, against a bar of 0.35 and 1.42 for predicting no change", "least_change_taken_as_resolved": "0.95 eV"}}}, "warnings": ["Nothing tests how far the two crystals would react in time, or whether this interface could be grown. Other faces, endings or oxygen contents can give very different values."], "caution": "Some of these results are doubtful; see the notes after them.", "substrate": {"formula": "Bi2S3", "space_group": "Pnma", "lattice_lengths_A": [11.379, 3.986, 11.102], "face": "(100)", "cells_in_the_ending": 1, "outer_planes_before_relaxing": "S, Bi at 0.6 Å, S at 1.0 Å, S at 1.9 Å", "on_the_relaxed_bare_face": "each element's outermost atom lies at a depth of 0.0 Å for S and 0.8 Å for Bi", "hse06_gap_eV": 1.47, "r2scan_rvv10_gap_without_spin_orbit_coupling_eV": 1.64, "spin_orbit_coupling_included": true, "bare_ionisation_energy_eV": 6.13, "bare_electron_affinity_eV": 4.66}, "film": {"formula": "Sb2S3", "space_group": "Pnma", "lattice_lengths_A": [11.443, 3.839, 11.22], "face": "(100)", "cells_in_the_ending": 1, "outer_planes_before_relaxing": "S, SbS at 0.8 Å, SbS at 1.9 Å, SbS at 2.8 Å", "on_the_relaxed_bare_face": "each element's outermost atom lies at a depth of 0.0 Å for S and 0.7 Å for Sb", "note": "The lattice lengths are the unstrained crystal's, and the bare levels the strained film's.", "hse06_gap_eV": 1.78, "r2scan_rvv10_gap_without_spin_orbit_coupling_eV": 1.47, "spin_orbit_coupling_included": true, "bare_ionisation_energy_eV": 5.81, "bare_electron_affinity_eV": 4.02}, "fit": "1 cell of Sb₂S₃(100) on 1 of Bi₂S₃(100), with [010] along [010], in 44.3 Å² and 80 atoms; the film is strained by +3.8% and −1.1% in the plane and −1.1% along its normal", "values": {"valence_offset_eV": 0.33, "conduction_offset_eV": 0.64, "work_of_separation_J_per_m2": 0.52, "shortest_distance_across_A": 3.26, "interface_dipole_eV": 0.0, "alignment": "staggered (type II), with the lower conduction edge in Bi₂S₃ and the higher valence edge in Sb₂S₃"}, "standard_errors": {}, "definitions": {"valence_offset_eV": "The film's valence edge less the substrate's.", "conduction_offset_eV": "The film's conduction edge less the substrate's.", "work_of_separation_J_per_m2": "The energy to part the interface into two relaxed slabs, with the film still strained.", "shortest_distance_across_A": "The shortest distance between an atom of the substrate and one of the film.", "interface_dipole_eV": "How far joining raises the film's levels against the substrate's, from where a common vacuum level puts them."}, "search": ["the learned potential PET-MAD, with D3's dispersion, relaxed 32 placings, and has a work of separation of 0.51 J/m² for this one", "Bi₂S₃ ends, before relaxing and in one cell of its face, in S, Bi at 0.6 Å, S at 1.0 Å, S at 1.9 Å", "Sb₂S₃ ends, before relaxing and in one cell of its face, in S, SbS at 0.8 Å, SbS at 1.9 Å, SbS at 2.8 Å"], "other_endings": [], "bonding": "shortest distance across 3.26 Å (Sb–S, the film's atom first); contacts within 1.17 times their covalent radii and 0.7 Å of both atoms' shortest: none", "structure": {"cell_A": [[3.986, 0.0, 0.0], [0.0, 11.102, 0.0], [0.0, 0.0, 57.6]], "symbols": "S Bi S S Bi Bi S S Bi S S Bi S S Bi Bi S S Bi S S Bi S S Bi Bi S S Bi S S Bi S S Bi Bi S S Bi S S Sb S S Sb Sb S S Sb S S Sb S S Sb Sb S S Sb S S Sb S S Sb Sb S S Sb S S Sb S S Sb Sb S S Sb S", "substrate_atoms": 40, "positions_from_the_learned_potential_A": [[0.99, 2.11, 6.51], [2.98, 0.49, 7.27], [2.98, 5.05, 7.47], [0.99, 9.66, 8.49], [0.99, 3.84, 8.68], [2.98, 7.55, 9.26], [2.98, 1.47, 9.62], [0.99, 6.19, 10.44], [0.99, 10.81, 10.85], [2.98, 9.01, 11.49], [1.0, 3.41, 12.3], [2.99, 5.19, 12.92], [2.99, 0.63, 13.35], [1.0, 6.98, 14.19], [1.0, 1.94, 14.58], [2.99, 9.17, 14.91], [2.99, 4.12, 15.3], [1.0, 10.47, 16.13], [1.0, 5.91, 16.57], [2.99, 7.69, 17.18], [1.0, 2.14, 17.99], [2.99, 0.36, 18.61], [2.99, 4.92, 19.04], [1.0, 9.67, 19.88], [1.0, 3.62, 20.27], [2.99, 7.49, 20.6], [2.99, 1.43, 20.99], [1.0, 6.18, 21.82], [1.0, 10.74, 22.26], [2.99, 8.96, 22.87], [1.02, 3.41, 23.7], [3.02, 5.2, 24.3], [3.01, 0.65, 24.73], [1.01, 6.97, 25.56], [1.01, 1.95, 25.96], [3.01, 9.21, 26.29], [3.01, 4.11, 26.67], [1.01, 10.47, 27.53], [1.0, 5.94, 27.93], [3.01, 7.68, 28.55], [3.1, 7.58, 51.09], [1.11, 5.97, 50.44], [1.11, 10.37, 50.31], [3.1, 4.09, 49.34], [3.1, 9.31, 49.13], [1.11, 1.95, 48.51], [1.11, 6.82, 48.16], [3.1, 0.66, 47.48], [3.09, 5.11, 47.1], [1.11, 3.38, 46.46], [3.1, 8.98, 45.44], [1.11, 10.68, 44.8], [1.11, 6.26, 44.51], [3.1, 1.34, 43.71], [3.1, 7.46, 43.42], [1.11, 3.59, 42.84], [1.11, 9.71, 42.54], [3.1, 4.79, 41.75], [3.1, 0.37, 41.45], [1.11, 2.07, 40.82], [3.11, 7.61, 39.76], [1.12, 5.91, 39.15], [1.11, 10.33, 38.84], [3.11, 4.15, 38.05], [3.1, 9.14, 37.74], [1.12, 1.91, 37.18], [1.11, 6.87, 36.88], [3.11, 0.7, 36.1], [3.11, 5.12, 35.79], [1.11, 3.43, 35.16], [3.07, 8.99, 34.09], [1.02, 10.68, 33.48], [1.09, 6.25, 33.17], [3.1, 1.33, 32.35], [3.1, 7.43, 32.07], [1.06, 3.53, 31.54], [1.07, 9.72, 31.21], [3.07, 4.78, 30.49], [3.2, 0.32, 30.1], [1.1, 2.06, 29.49]], "relaxed_positions_A": [[0.99, 2.11, 6.51], [2.98, 0.49, 7.27], [2.98, 5.05, 7.47], [0.99, 9.66, 8.49], [0.99, 3.84, 8.68], [2.98, 7.55, 9.26], [2.98, 1.47, 9.62], [0.99, 6.19, 10.44], [0.99, 10.81, 10.85], [2.98, 9.01, 11.49], [1.0, 3.41, 12.3], [2.99, 5.19, 12.92], [2.99, 0.63, 13.35], [1.0, 6.98, 14.19], [1.0, 1.94, 14.58], [2.99, 9.17, 14.91], [2.99, 4.12, 15.3], [1.0, 10.47, 16.13], [1.0, 5.91, 16.57], [2.99, 7.69, 17.18], [1.0, 2.14, 17.99], [2.99, 0.36, 18.61], [2.99, 4.92, 19.04], [1.0, 9.67, 19.88], [1.0, 3.62, 20.27], [2.99, 7.49, 20.6], [2.99, 1.43, 20.99], [1.0, 6.18, 21.82], [1.0, 10.74, 22.26], [2.99, 8.96, 22.87], [1.01, 3.41, 23.68], [3.01, 5.2, 24.3], [3.0, 0.64, 24.73], [1.01, 6.97, 25.55], [1.01, 1.95, 25.94], [3.01, 9.21, 26.3], [3.01, 4.11, 26.68], [1.01, 10.48, 27.53], [1.0, 5.94, 27.93], [3.0, 7.69, 28.55], [3.11, 7.58, 51.08], [1.12, 5.97, 50.43], [1.12, 10.38, 50.3], [3.11, 4.09, 49.33], [3.11, 9.32, 49.12], [1.12, 1.95, 48.5], [1.12, 6.82, 48.15], [3.11, 0.66, 47.47], [3.1, 5.11, 47.1], [1.11, 3.38, 46.45], [3.11, 8.99, 45.43], [1.11, 10.68, 44.8], [1.12, 6.27, 44.5], [3.11, 1.34, 43.71], [3.11, 7.46, 43.41], [1.12, 3.59, 42.83], [1.11, 9.72, 42.53], [3.11, 4.8, 41.75], [3.1, 0.37, 41.44], [1.12, 2.07, 40.82], [3.11, 7.61, 39.75], [1.12, 5.91, 39.14], [1.12, 10.33, 38.83], [3.12, 4.15, 38.04], [3.11, 9.14, 37.73], [1.12, 1.92, 37.17], [1.12, 6.88, 36.87], [3.12, 0.71, 36.09], [3.12, 5.12, 35.78], [1.12, 3.43, 35.15], [3.06, 8.98, 34.1], [0.99, 10.69, 33.48], [1.09, 6.24, 33.17], [3.11, 1.33, 32.36], [3.1, 7.43, 32.08], [1.06, 3.54, 31.53], [1.07, 9.73, 31.21], [3.07, 4.81, 30.48], [3.23, 0.32, 30.09], [1.11, 2.08, 29.48]], "largest_force_eV_per_A": 0.022}, "notes_on_the_results": {"warnings": ["The comparison with measurements had no search of the whole zone, and took every spin–orbit shift from r²SCAN, so it doesn't test how the edges of Bi₂S₃ are found here."]}, "run_times": ["structure search with the learned potential PET-MAD and D3 (80 atoms): 224 s on 16 vCPUs (AMD EPYC).", "r²SCAN+rVV10 potentials and edges of a bulk crystal in our DFT code, 2 runs (20 atoms): 6 to 10 s each on 16 vCPUs (AMD EPYC, Intel Xeon).", "HSE06 band edges of a bulk crystal in our DFT code (20 atoms): 10 s on 60 vCPUs (AMD EPYC).", "HSE06 band edges of a bulk crystal in our DFT code (20 atoms): 18 s on 16 vCPUs (AMD EPYC).", "r²SCAN+rVV10 relaxation of a slab in our DFT code, 3 runs (40 to 80 atoms): 46 to 102 s each on 16 vCPUs (AMD EPYC).", "r²SCAN+rVV10 single point of a slab in our DFT code, 3 runs (40 to 80 atoms): 22 to 60 s each on 16 vCPUs (AMD EPYC).", "HSE06 band edges of Bi₂S₃, at listed points and over the zone, in our DFT code (20 atoms): 26 s on 16 vCPUs (AMD EPYC).", "HSE06 band edges of Bi₂S₃ over the zone, without and with spin–orbit coupling, each started from r²SCAN, in our DFT code (20 atoms): 191 s on 16 vCPUs (Intel Xeon).", "HSE06 band edges of Sb₂S₃, at listed points and over the zone, in our DFT code (20 atoms): 21 s on 16 vCPUs (AMD EPYC)."]}